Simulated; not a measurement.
{"material": "Im-3m Ta(110) on I-42d ZnGeAs₂(110)", "family": "metals on semiconductors and insulators", "design": {"substrate": "ZnGeAs2", "film": "Ta", "fit": 1}, "method": "One abrupt interface between two stoichiometric slabs in vacuum, at 0 K, with the film strained to the substrate. Indices are on the axes of each space group's standard setting. Each crystal was relaxed beforehand in r²SCAN+rVV10 in VASP. The learned potential PET-MAD ranked its faces and endings, and with D3 chose the arrangement, and but for magnetic metals and some other magnets set the film's thinning and inner displacements and each slab's far face, which DFT holds as they are. r²SCAN+rVV10 in our DFT code (PAW, 480 eV, dipole correction) relaxed up to 6 Å on each side of the interface, and the same atoms of each slab alone, for up to three pairs of endings. The values are those of the pair with the highest work of separation less the cost of its two cuts, which is the potential's less what the bare slabs gain in DFT. Band edges are those of the unstrained bulk crystals in HSE06, plus any spin–orbit shift from r²SCAN in VASP, lined up by the atoms' potentials in each slab's middle, and followed to the interface along any field there.", "check_against_measurements": {"summary": "The barriers were compared with published measurements on 249 pairs, whatever face was measured and with a pair's two barriers related by its measured gap, and were 0.45 eV off for electrons and 0.53 for holes (root mean square), with the largest misses on wide gaps. Their differences between two substrates under one metal beat predicting none, though for electrons only narrowly without the gaps of over 5 eV, but those between two metals on one substrate didn't: they were 0.44 eV off against 0.38, though 70% of those measured at 0.2 eV or more had the right sign. The works were compared with those of 62 pairs, mostly from liquid drops on ceramics or glass and then raised by 28% (the median by which the solid metals' calculated surface energies exceed their liquids' measured surface tensions), and were 0.76 J/m² too high on average, most of all on nitrides, SiC and diamond, and their differences were worse than predicting none (1.04 against 0.54 J/m²). The dipole is unchecked. Where two metals' barriers were calculated to differ by 0.65 eV or more, the measured difference was typically a third of that, so a ranking of metals is the calculation's, and may not hold in real contacts. The 25 electron barriers that were calculated at 0.6 eV or less, with 1.5 eV or more for holes, were 0.5 eV too low on average. About a fifth of the library was added after this comparison: most of its magnets, ordered alloys and semimetals, every crystal of over 24 atoms, and those with Pr, Nd or a noble gas. Eleven electron barriers with those metals, seven of them Cr's, were then 0.77 eV off, or 0.43 without Cr on BN, which was 2.2 eV too low. Three more were stopped unfinished.", "properties": {"electron barrier": {"bar": "missed, with an error in a change of substrate of 0.63 eV, against a bar of 0.40 and 1.31 for predicting no change", "least_change_taken_as_resolved": "0.65 eV"}, "hole barrier": {"bar": "missed, with an error in a change of substrate of 0.80 eV, against a bar of 0.40 and 1.71 for predicting no change", "least_change_taken_as_resolved": "0.8 eV"}}, "failed": {"a barrier's change between two metals on one substrate": "an error of 0.44 eV, against a bar of 0.40 and 0.38 for predicting no change", "work of separation": "an error in a change of 1.04 J/m², against a bar of 0.45 and 0.54 for predicting no change"}}, "known_limit": "Against measurements of liquid metals on crystals with a gap, this method's works of separation did worse than predicting no change. They are those of ideal, clean faces, and can be many times the measured ones, above all on diamond, SiC and nitrides. Our DFT code often warns that a k-mesh, which is shifted off Γ, lacks the crystal's symmetry. For 107 bulk crystals with that warning, the HSE06 gaps were within 0.1 eV of VASP's. Its effect on the slabs is untested.", "warnings": ["Nothing tests how far the two crystals would react in time, or whether this interface could be grown. Other faces, endings or oxygen contents can give very different values."], "caution": "Some of these results are doubtful; see the notes after them.", "substrate": {"formula": "ZnGeAs2", "space_group": "I-42d", "lattice_lengths_A": [5.655, 5.655, 11.166], "face": "(110)", "cells_in_the_ending": 1, "outer_planes_before_relaxing": "ZnGeAs₂, ZnGeAs₂ at 2.0 Å", "on_the_relaxed_bare_face": "each element's outermost atom lies at a depth of 0.0 Å for As, 0.8 Å for Zn and 0.8 Å for Ge", "hse06_gap_eV": 1.02, "r2scan_rvv10_gap_without_spin_orbit_coupling_eV": 0.65, "spin_orbit_coupling_included": true, "bare_ionisation_energy_eV": 5.14, "bare_electron_affinity_eV": 4.12}, "film": {"formula": "Ta", "space_group": "Im-3m", "lattice_lengths_A": [3.294, 3.294, 3.294], "face": "(110)", "cells_in_the_ending": 1, "outer_planes_before_relaxing": "Ta, Ta at 2.3 Å", "note": "The lattice lengths are the unstrained crystal's, and the bare levels the strained film's.", "bare_work_function_eV": 5.02}, "fit": "12 cells of Ta(110) on 2 of ZnGeAs₂(110), with [1-12] along [1-10], in 89.3 Å² and 156 atoms; the film is strained by −0.9% and −2.1% in the plane and +1.7% along its normal", "values": {"electron_barrier_eV": 0.51, "hole_barrier_eV": 0.52, "work_of_separation_J_per_m2": 2.96, "shortest_distance_across_A": 2.52, "interface_dipole_eV": 0.39}, "standard_errors": {}, "definitions": {"electron_barrier_eV": "The substrate's conduction edge less the Fermi level.", "hole_barrier_eV": "The Fermi level less the substrate's valence edge.", "work_of_separation_J_per_m2": "The energy to part the interface into two relaxed slabs, with the film still strained.", "shortest_distance_across_A": "The shortest distance between an atom of the substrate and one of the film.", "interface_dipole_eV": "How far joining raises the film's levels against the substrate's, from where a common vacuum level puts them."}, "search": ["the learned potential PET-MAD, with D3's dispersion, relaxed 32 placings, and has a work of separation of 2.90 J/m² for this one", "ZnGeAs₂ ends, before relaxing and in one cell of its face, in ZnGeAs₂, ZnGeAs₂ at 2.0 Å"], "other_endings": [], "bonding": "shortest distance across 2.52 Å (Ta–Ge, the film's atom first); contacts within 1.17 times their covalent radii and 0.7 Å of both atoms' shortest: Ta–Ge 7.8 per nm² at 2.52–3.09 Å, Ta–As 14.6 per nm² at 2.54–3.15 Å, Ta–Zn 7.8 per nm² at 2.72–3.17 Å", "structure": {"cell_A": [[4.657, 6.502, 0.0], [-9.078, 6.502, 0.0], [0.0, 0.0, 48.0]], "symbols": "As Zn Ge As As Zn Ge As As Zn Ge As As Zn Ge As As Zn Ge As As Zn Ge As As Zn Ge As As Zn Ge As As Zn Ge As As Zn Ge As As Zn Ge As As Zn Ge As As Zn Ge As As Zn Ge As As Zn Ge As As Zn Ge As As Zn Ge As As Zn Ge As As Zn Ge As As Zn Ge As As Zn Ge As As Zn Ge As As Zn Ge As As Zn Ge As Ta Ta Ta Ta Ta Ta Ta Ta Ta Ta Ta Ta Ta Ta Ta Ta Ta Ta Ta Ta Ta Ta Ta Ta Ta Ta Ta Ta Ta Ta Ta Ta Ta Ta Ta Ta Ta Ta Ta Ta Ta Ta Ta Ta Ta Ta Ta Ta Ta Ta Ta Ta Ta Ta Ta Ta Ta Ta Ta Ta", "substrate_atoms": 96, "positions_from_the_learned_potential_A": [[1.35, 3.98, 7.06], [-0.75, 3.07, 7.83], [-5.36, 6.15, 7.85], [-3.23, 7.16, 7.29], [-6.75, 7.35, 9.4], [2.26, 3.31, 9.28], [-9.04, 6.49, 9.39], [-4.47, 10.55, 9.43], [-3.32, 7.3, 11.41], [-5.63, 6.5, 11.42], [-1.12, 3.24, 11.41], [1.19, 4.05, 11.39], [-4.45, 10.56, 13.4], [-9.08, 6.5, 13.41], [-6.75, 9.75, 13.41], [-6.78, 7.32, 13.41], [1.2, 4.07, 15.4], [-1.11, 3.25, 15.41], [-5.64, 6.5, 15.41], [-3.35, 7.31, 15.41], [-6.78, 7.31, 17.4], [2.33, 3.25, 17.41], [-9.08, 6.5, 17.41], [-4.45, 10.57, 17.41], [-3.34, 7.32, 19.4], [1.22, 6.5, 19.41], [-1.11, 3.25, 19.41], [1.19, 4.06, 19.41], [-4.45, 10.56, 21.4], [0.0, 0.0, 21.4], [2.33, 3.25, 21.4], [-6.78, 7.32, 21.41], [1.2, 4.07, 23.4], [-1.11, 3.25, 23.4], [-5.64, 6.5, 23.4], [-3.35, 7.31, 23.41], [-6.78, 7.3, 25.42], [-6.7, 9.73, 25.36], [-0.0, 0.01, 25.42], [-4.45, 10.57, 25.42], [-3.43, 7.31, 27.32], [1.33, 6.55, 27.36], [-1.03, 3.33, 27.32], [1.25, 4.14, 27.32], [-4.39, 11.13, 29.56], [0.56, 1.1, 29.47], [1.52, 3.79, 29.67], [-6.07, 6.58, 29.69], [-5.52, 3.98, 7.06], [-2.96, 9.57, 7.83], [1.51, 6.15, 7.85], [3.64, 7.16, 7.29], [0.11, 7.35, 9.4], [-4.6, 3.31, 9.28], [-2.17, 6.49, 9.39], [-2.26, 4.05, 9.43], [3.54, 7.3, 11.41], [1.24, 6.5, 11.42], [-3.33, 9.74, 11.41], [-1.02, 10.55, 11.39], [-2.24, 4.06, 13.4], [-2.21, 6.5, 13.41], [-4.54, 3.25, 13.41], [0.09, 7.32, 13.41], [-5.67, 4.07, 15.4], [-3.32, 9.75, 15.41], [1.22, 6.5, 15.41], [3.52, 7.31, 15.41], [0.09, 7.31, 17.4], [-4.54, 3.25, 17.41], [-2.21, 6.5, 17.41], [-2.24, 4.07, 17.41], [-1.13, 0.81, 19.4], [-5.64, 6.5, 19.41], [-3.32, 9.75, 19.41], [-1.02, 10.56, 19.41], [-2.24, 4.06, 21.4], [-2.21, 6.5, 21.4], [-4.54, 3.25, 21.4], [0.09, 7.32, 21.41], [-5.67, 4.07, 23.4], [-3.32, 9.75, 23.4], [1.22, 6.5, 23.4], [3.52, 7.31, 23.41], [0.13, 7.31, 25.39], [0.13, 9.71, 25.34], [-2.19, 6.53, 25.39], [-2.27, 4.1, 25.4], [-0.97, 0.89, 27.51], [-5.64, 6.29, 27.3], [-3.48, 9.81, 27.53], [-1.13, 10.38, 27.29], [-1.96, 3.78, 29.53], [-2.53, 6.49, 29.37], [-0.59, 9.53, 29.48], [0.17, 7.28, 29.39], [-2.32, 5.08, 40.94], [-0.78, 5.62, 38.7], [-2.32, 5.08, 36.3], [-0.77, 5.61, 33.94], [-2.33, 5.11, 31.69], [-0.05, 3.46, 40.94], [1.49, 4.0, 38.7], [-0.05, 3.45, 36.3], [1.46, 3.96, 33.9], [-0.18, 3.34, 31.55], [0.75, 6.17, 40.94], [2.28, 6.7, 38.7], [0.75, 6.16, 36.3], [2.25, 6.67, 33.93], [0.78, 6.03, 31.57], [-3.11, 2.37, 40.94], [-1.58, 2.91, 38.7], [-3.11, 2.37, 36.3], [-1.63, 2.89, 33.89], [-3.2, 2.35, 31.4], [-6.86, 8.33, 40.94], [-5.32, 8.87, 38.7], [-6.85, 8.33, 36.3], [-5.31, 8.88, 33.92], [-6.87, 8.35, 31.57], [3.02, 4.54, 40.94], [-4.53, 11.58, 38.7], [3.02, 4.54, 36.3], [-4.52, 11.58, 33.93], [3.07, 4.45, 31.59], [-0.85, 0.75, 40.94], [0.69, 1.29, 38.7], [-0.84, 0.74, 36.3], [0.66, 1.28, 33.92], [3.68, 7.16, 31.7], [-4.59, 6.71, 40.94], [-3.05, 7.25, 38.7], [-4.58, 6.7, 36.3], [-3.01, 7.27, 33.96], [-4.45, 6.85, 31.62], [-3.79, 9.42, 40.94], [-2.26, 9.96, 38.7], [-3.79, 9.41, 36.3], [-2.24, 9.97, 33.95], [-3.66, 9.49, 31.6], [-7.65, 5.62, 40.94], [-6.12, 6.16, 38.7], [-7.65, 5.62, 36.3], [-6.11, 6.2, 33.92], [-7.67, 5.67, 31.55], [-1.52, 7.79, 40.94], [0.01, 8.33, 38.7], [-1.52, 7.79, 36.3], [0.02, 8.34, 33.88], [-1.5, 7.79, 31.57], [-5.38, 4.0, 40.94], [-3.85, 4.54, 38.7], [-5.38, 4.0, 36.3], [-3.85, 4.56, 33.98], [-5.38, 4.16, 31.73]], "relaxed_positions_A": [[1.35, 3.98, 7.06], [-0.75, 3.07, 7.83], [-5.36, 6.15, 7.85], [-3.23, 7.16, 7.29], [-6.75, 7.35, 9.4], [2.26, 3.31, 9.28], [-9.04, 6.49, 9.39], [-4.47, 10.55, 9.43], [-3.32, 7.3, 11.41], [-5.63, 6.5, 11.42], [-1.12, 3.24, 11.41], [1.19, 4.05, 11.39], [-4.45, 10.56, 13.4], [-9.08, 6.5, 13.41], [-6.75, 9.75, 13.41], [-6.78, 7.32, 13.41], [1.2, 4.07, 15.4], [-1.11, 3.25, 15.41], [-5.64, 6.5, 15.41], [-3.35, 7.31, 15.41], [-6.78, 7.31, 17.4], [2.33, 3.25, 17.41], [-9.08, 6.5, 17.41], [-4.45, 10.57, 17.41], [-3.34, 7.32, 19.4], [1.22, 6.5, 19.41], [-1.11, 3.25, 19.41], [1.19, 4.06, 19.41], [-4.45, 10.56, 21.4], [0.0, 0.0, 21.4], [2.33, 3.25, 21.4], [-6.78, 7.32, 21.41], [1.2, 4.07, 23.4], [-1.11, 3.25, 23.4], [-5.64, 6.5, 23.4], [-3.35, 7.31, 23.41], [-6.78, 7.29, 25.42], [-6.69, 9.72, 25.36], [-0.01, 0.0, 25.43], [-4.44, 10.57, 25.42], [-3.42, 7.3, 27.35], [1.35, 6.54, 27.34], [-1.03, 3.34, 27.29], [1.26, 4.12, 27.32], [-4.37, 11.06, 29.55], [0.53, 1.07, 29.49], [1.52, 3.78, 29.68], [-6.06, 6.55, 29.73], [-5.52, 3.98, 7.06], [-2.96, 9.57, 7.83], [1.51, 6.15, 7.85], [3.64, 7.16, 7.29], [0.11, 7.35, 9.4], [-4.6, 3.31, 9.28], [-2.17, 6.49, 9.39], [-2.26, 4.05, 9.43], [3.54, 7.3, 11.41], [1.24, 6.5, 11.42], [-3.33, 9.74, 11.41], [-1.02, 10.55, 11.39], [-2.24, 4.06, 13.4], [-2.21, 6.5, 13.41], [-4.54, 3.25, 13.41], [0.09, 7.32, 13.41], [-5.67, 4.07, 15.4], [-3.32, 9.75, 15.41], [1.22, 6.5, 15.41], [3.52, 7.31, 15.41], [0.09, 7.31, 17.4], [-4.54, 3.25, 17.41], [-2.21, 6.5, 17.41], [-2.24, 4.07, 17.41], [-1.13, 0.81, 19.4], [-5.64, 6.5, 19.41], [-3.32, 9.75, 19.41], [-1.02, 10.56, 19.41], [-2.24, 4.06, 21.4], [-2.21, 6.5, 21.4], [-4.54, 3.25, 21.4], [0.09, 7.32, 21.41], [-5.67, 4.07, 23.4], [-3.32, 9.75, 23.4], [1.22, 6.5, 23.4], [3.52, 7.31, 23.41], [0.11, 7.31, 25.39], [0.12, 9.71, 25.35], [-2.21, 6.53, 25.4], [-2.29, 4.1, 25.38], [-0.98, 0.9, 27.51], [-5.66, 6.3, 27.34], [-3.44, 9.8, 27.52], [-1.1, 10.38, 27.33], [-1.87, 3.78, 29.55], [-2.48, 6.51, 29.39], [-0.59, 9.47, 29.49], [0.18, 7.22, 29.4], [-2.33, 5.09, 40.98], [-0.79, 5.63, 38.74], [-2.32, 5.08, 36.34], [-0.78, 5.62, 34.0], [-2.35, 5.1, 31.71], [-0.06, 3.46, 40.98], [1.48, 4.0, 38.74], [-0.06, 3.46, 36.34], [1.47, 3.95, 33.95], [-0.19, 3.37, 31.56], [0.74, 6.17, 40.98], [2.27, 6.71, 38.74], [0.74, 6.17, 36.34], [2.24, 6.67, 34.01], [0.79, 6.07, 31.62], [-3.12, 2.38, 40.98], [-1.59, 2.92, 38.74], [-3.12, 2.37, 36.34], [-1.63, 2.91, 33.93], [-3.21, 2.38, 31.39], [-6.87, 8.34, 40.98], [-5.33, 8.88, 38.74], [-6.86, 8.33, 36.34], [-5.32, 8.89, 34.0], [-6.88, 8.35, 31.6], [3.01, 4.55, 40.98], [-4.54, 11.59, 38.74], [3.01, 4.54, 36.34], [-4.53, 11.58, 33.98], [3.05, 4.48, 31.59], [-0.85, 0.75, 40.98], [0.68, 1.29, 38.74], [-0.85, 0.75, 36.34], [0.67, 1.29, 34.0], [3.71, 7.19, 31.8], [-4.6, 6.71, 40.98], [-3.06, 7.25, 38.74], [-4.59, 6.71, 36.34], [-3.02, 7.28, 34.0], [-4.42, 6.85, 31.65], [-3.8, 9.42, 40.98], [-2.27, 9.96, 38.74], [-3.8, 9.42, 36.34], [-2.24, 9.98, 34.02], [-3.7, 9.49, 31.63], [-7.66, 5.63, 40.98], [-6.13, 6.17, 38.74], [-7.66, 5.62, 36.34], [-6.13, 6.21, 33.98], [-7.69, 5.66, 31.56], [-1.53, 7.8, 40.98], [0.0, 8.33, 38.74], [-1.53, 7.79, 36.34], [0.03, 8.34, 33.93], [-1.51, 7.81, 31.6], [-5.39, 4.0, 40.98], [-3.86, 4.54, 38.74], [-5.39, 4.0, 36.34], [-3.87, 4.58, 34.03], [-5.39, 4.18, 31.69]], "largest_force_eV_per_A": 0.051}, "notes_on_the_results": {"warnings": ["The crystals have begun to react or mix, and the values include that. These atoms have lost at least half of their shortest bonds to their own crystal, and are bonded to the other: 1 Ge of ZnGeAs₂ (from As to Ta)."]}, "run_times": ["structure search with the learned potential PET-MAD and D3 (156 atoms): 233 s on 16 vCPUs (AMD EPYC).", "r²SCAN+rVV10 potentials and edges of a bulk crystal in our DFT code (8 atoms): 7 s on 16 vCPUs (Intel Xeon).", "HSE06 band edges of a bulk crystal in our DFT code (8 atoms): 28 s on 16 vCPUs (Intel Xeon).", "r²SCAN+rVV10 relaxation of a slab in our DFT code, 3 runs (60 to 156 atoms): 56 to 1,678 s each on 16 vCPUs (AMD EPYC, Intel Xeon).", "r²SCAN+rVV10 single point of a slab in our DFT code (156 atoms): 254 s on 60 vCPUs (AMD EPYC).", "r²SCAN+rVV10 single point of a slab in our DFT code, 2 runs (60 to 96 atoms): 61 to 295 s each on 16 vCPUs (AMD EPYC, Intel Xeon)."]}